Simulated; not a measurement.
{"formula": "Rb3CmP2S8", "space_group": "P2_1", "property": "Bader charges", "method": {"name": "r²SCAN+rVV10, with Bader's analysis of the density", "program": "our DFT code", "known_error": "In our tests on over 100 crystals, our DFT code's and VASP's mean charges of an element differed by 0.01 e in the median, and by about 0.3 e at most, in perchlorates, where our DFT code's match a calculation with all the electrons."}, "notes": ["Sites are numbered by element in the order of the structure's list, and are given only where an element's atoms differ by 0.05 e or more.", "A Bader charge is not an oxidation state: in a salt it's usually smaller, and in an alloy it also counts how the atoms share the space.", "Our own script averages the atoms' charges, and gives any maximum of the density on a bond between two like atoms of a non-metal or metalloid to those atoms.", "The values leave out spin–orbit coupling.", "The remaining notes are on the crystal's structure and ground state.", "Nearly all the compounds of Cm from which the hull is built are copies of like elements' compounds, so a missing competing phase is likelier than usual.", "The gap in r²SCAN+rVV10 is typically 20 to 30% too narrow, by our tests.", "r²SCAN+rVV10 can choose the wrong magnetic order, or give one to a crystal that really has none."], "caution": "The crystal's structure or ground state is in some doubt; see the notes after the results.", "structure": {"cell": {"a": 9.59, "b": 6.756, "c": 11.415, "beta": 89.33}, "sites": [["Rb", "2a", 0.099, 0, 0.347], ["Rb", "2a", 0.1343, 0.498, 0.0894], ["Rb", "2a", 0.344, 0.5009, 0.5655], ["Cm", "2a", 0.3891, 0.9809, 0.85], ["P", "2a", 0.1315, 1.0029, 0.6841], ["P", "2a", 0.406, 0.0197, 0.1604], ["S", "2a", 0.0563, 0.5082, 0.3918], ["S", "2a", 0.1515, 0.7535, 0.7875], ["S", "2a", 0.1599, 0.2429, 0.7925], ["S", "2a", 0.229, 1.0009, 0.0629], ["S", "2a", 0.3048, 0.999, 0.5785], ["S", "2a", 0.3981, 0.2595, 0.2689], ["S", "2a", 0.4326, 0.5738, 0.9555], ["S", "2a", 0.4283, 0.7699, 0.258]], "relaxed_in": "r²SCAN+rVV10", "starting_structure": "a guess, made by putting other elements into another crystal's structure, with its cell estimated from like compounds, by learned potentials and a fit to DFT's volumes"}, "values": {"mean_charges_e": {"Rb": 0.84, "Cm": 1.89, "P": 1.63, "S": -0.96}, "charges_of_unlike_sites_e": {"S1": -1.02, "S2": -0.94, "S3": -0.95, "S4": -0.94, "S5": -0.97, "S6": -0.94, "S7": -0.95, "S8": -0.94}, "mean_basin_volumes_Å3": {"Rb": 27.7, "Cm": 19.3, "P": 9.8, "S": 31.0}}, "ground_state": {"method": "r²SCAN+rVV10", "program": "our DFT code", "energy_above_hull_meV_per_atom": 0, "magnetic_order": "ferromagnetic", "kind_of_order_is_decided_in_this_method": false}, "notes_on_the_results": {"notes": ["The remaining notes are on the crystal's structure and ground state.", "The magnetic order is undecided, since the lowest states are too close to rank with confidence.", "The gap depends on the order: in r²SCAN+rVV10 and on the same k-points, another state, with opposed spins and no net moment, has a gap that is 0.13 eV wider."]}, "run_times": {"this_property": ["Our DFT code, r²SCAN+rVV10 single point with Bader charges (28 atoms, 60 k-points, spin-polarised): 1.8 min on 16 vCPUs (AMD EPYC)."]}}